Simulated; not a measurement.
{"material": "Pnma LaYO₃(100) on I4mm Pb₂ZrTiO₆(100) [perovskite (110)]", "family": "junctions of semiconductors and insulators", "design": {"substrate": "Pb2ZrTiO6", "film": "LaYO3", "fit": 1}, "method": "One abrupt interface between two stoichiometric slabs in vacuum, at 0 K, with the film strained to the substrate. Indices are on the axes of each space group's standard setting. Each crystal was relaxed beforehand in r²SCAN+rVV10 in VASP. The learned potential PET-MAD ranked its faces and endings, and with D3 chose the arrangement, and but for magnetic metals and some other magnets set the film's thinning and inner displacements and each slab's far face, which DFT holds as they are. r²SCAN+rVV10 in our DFT code (PAW, 480 eV, dipole correction) relaxed up to 6 Å on each side of the interface, and the same atoms of each slab alone, for up to three pairs of endings. The values are those of the pair with the highest work of separation less the cost of its two cuts, which is the potential's less what the bare slabs gain in DFT. That pair's bare substrate is then looked up in a table, made once beforehand, of the slabs that this library's calculations relaxed for the same cut of that face. The lowest in the same cell and on the same k-mesh is taken, unless one on another mesh, or in a smaller cell that tiles this one, is clearly lower. Any with more paired anions is passed over. The table's slab is run as it stands, in this cell and on this k-mesh, and here it's 0.27 J/m² lower than the search's own. So the work of separation, the substrate's bare levels and the dipole are that slab's. The bare film is the search's own, and may not be its lowest. The field that carries the joined cell's band edges to the interface is still fitted with the search's own slab. Band edges are those of the unstrained bulk crystals in HSE06, plus any spin–orbit shift, lined up by the atoms' potentials in each slab's middle, and followed to the interface along any field there. The spin–orbit shifts of Pb₂ZrTiO₆ are HSE06's own, on that build. They're how far the whole zone's edges move, against the mean potential, when the coupling is turned on. The spin–orbit shifts of LaYO₃ are from r²SCAN in VASP.", "check_against_measurements": {"summary": "The valence offsets were compared with published measurements on 103 pairs, whatever face was measured, and the conduction offsets on 40, many of them derived from measured gaps. They were 0.91 and 0.93 eV off (root mean square). Half of the valence offsets were within 0.38 eV, but 19 missed by over 1 eV, and the worst by 3.9 eV. Sorted afterwards, those with a face that is said to be made neutral by a partly filled plane, or with a warning of a field, did no better than predicting no change, and those with a gap of over 6 eV were about 1.2 eV off. The work and the dipole are unchecked. About a fifth of the library was added after this comparison: most of its magnets, ordered alloys and semimetals, every crystal of over 24 atoms, and those with Pr, Nd or a noble gas.", "properties": {"valence offset": {"bar": "missed, with a mean error in a change of 0.92 eV, against a bar of 0.35 and 1.76 for predicting no change", "least_change_taken_as_resolved": "0.95 eV"}, "conduction offset": {"bar": "missed, with a mean error in a change of 0.70 eV, against a bar of 0.35 and 1.42 for predicting no change", "least_change_taken_as_resolved": "0.95 eV"}}}, "known_limit": "Our DFT code often warns that a k-mesh, which is shifted off Γ, lacks the crystal's symmetry. For 107 bulk crystals with that warning, the HSE06 gaps were within 0.1 eV of VASP's. Its effect on the slabs is untested.", "warnings": ["Pb₂ZrTiO₆ is a small ordered cell, which stands for a crystal whose mixed atoms are usually disordered. Its gap and band edges may differ from a random one's by a few tenths of an eV.", "Nothing tests how far the two crystals would react in time, or whether this interface could be grown. Other faces, endings or oxygen contents can give very different values."], "caution": "Some of these results are doubtful; see the notes after them.", "substrate": {"formula": "Pb2ZrTiO6", "space_group": "I4mm", "lattice_lengths_A": [5.683, 5.683, 8.287], "face": "(100)", "cells_in_the_ending": 1, "outer_planes_before_relaxing": "O₂, Pb₂ZrTiO₂ at 1.5 Å, O₄ at 2.9 Å (the cut goes through a plane of O₄, and leaves it partly filled, with O₂)", "on_the_relaxed_bare_face": "each element's outermost atom lies at a depth of 0.0 Å for Pb, 0.5 Å for O, 1.9 Å for Zr and 2.3 Å for Ti", "hse06_gap_eV": 3.11, "r2scan_rvv10_gap_without_spin_orbit_coupling_eV": 2.58, "spin_orbit_coupling_included": true, "bare_ionisation_energy_eV": 5.48, "bare_electron_affinity_eV": 2.36}, "film": {"formula": "LaYO3", "space_group": "Pnma", "lattice_lengths_A": [6.075, 8.487, 5.868], "face": "(100)", "cells_in_the_ending": 1, "outer_planes_before_relaxing": "O₂, LaO at 0.8 Å, Y₂ at 1.2 Å, LaO at 1.5 Å", "on_the_relaxed_bare_face": "each element's outermost atom lies at a depth of 0.0 Å for O, 0.6 Å for La and 0.9 Å for Y", "note": "The lattice lengths are the unstrained crystal's, and the bare levels the strained film's.", "hse06_gap_eV": 6.29, "r2scan_rvv10_gap_without_spin_orbit_coupling_eV": 4.99, "spin_orbit_coupling_included": true, "bare_ionisation_energy_eV": 6.63, "bare_electron_affinity_eV": 0.34}, "fit": "1 cell of LaYO₃(100) on 1 of Pb₂ZrTiO₆(100), with [001] along [010], in 47.1 Å² and 130 atoms; the film is strained by −2.4% and −3.1% in the plane and +2.3% along its normal", "values": {"valence_offset_eV": -0.75, "conduction_offset_eV": 2.43, "work_of_separation_J_per_m2": 2.37, "shortest_distance_across_A": 1.96, "interface_dipole_eV": 0.41, "alignment": "straddling (type I), with the lower conduction edge in Pb₂ZrTiO₆ and the higher valence edge in Pb₂ZrTiO₆"}, "standard_errors": {}, "definitions": {"valence_offset_eV": "The film's valence edge less the substrate's.", "conduction_offset_eV": "The film's conduction edge less the substrate's.", "work_of_separation_J_per_m2": "The energy to part the interface into two relaxed slabs, with the film still strained.", "shortest_distance_across_A": "The shortest distance between an atom of the substrate and one of the film.", "interface_dipole_eV": "How far joining raises the film's levels against the substrate's, from where a common vacuum level puts them."}, "search": ["the learned potential PET-MAD, with D3's dispersion, relaxed 32 placings, and has a work of separation of 2.68 J/m² for this one, against its own bare slabs", "Pb₂ZrTiO₆ ends, before relaxing and in one cell of its face, in O₂, Pb₂ZrTiO₂ at 1.5 Å, O₄ at 2.9 Å (the cut goes through a plane of O₄, and leaves it partly filled, with O₂)", "LaYO₃ ends, before relaxing and in one cell of its face, in O₂, LaO at 0.8 Å, Y₂ at 1.2 Å, LaO at 1.5 Å", "Pb₂ZrTiO₆'s indices are on its ordered cell's axes, and its (100) is the (110) face of its parent perovskite"], "other_endings": [], "bonding": "shortest distance across 1.96 Å (O–Ti, the film's atom first); contacts within 1.17 times their covalent radii and 0.7 Å of both atoms' shortest: O–Ti 2.1 per nm² at 1.96 Å, O–Zr 2.1 per nm² at 2.07 Å, Y–O 4.2 per nm² at 2.22–2.26 Å, La–O 8.5 per nm² at 2.53–2.74 Å", "structure": {"cell_A": [[5.683, 0.0, 0.0], [0.0, 8.287, 0.0], [0.0, 0.0, 51.2]], "symbols": "O O Pb Pb Zr Ti O O O O O O Pb Pb Zr Ti O O O O O O Pb Pb Zr Ti O O O O O O Pb Pb Zr Ti O O O O O O Pb Pb Zr Ti O O O O O O Pb Pb Zr Ti O O O O O O Pb Pb Zr Ti O O O O O O O La Y Y La O O O O O O La Y Y La O O O O O O La Y Y La O O O O O O La Y Y La O O O O O O La Y Y La O O O O O O La Y Y La O O O", "substrate_atoms": 70, "positions_from_the_learned_potential_A": [[1.81, 6.65, 6.91], [4.35, 2.4, 6.87], [2.78, 0.2, 7.87], [3.12, 4.22, 7.59], [0.25, 6.49, 8.04], [5.59, 2.33, 8.13], [5.48, 4.53, 8.0], [0.29, 0.46, 8.1], [4.58, 2.46, 9.63], [1.73, 2.71, 8.98], [1.28, 6.54, 9.68], [4.04, 6.8, 9.24], [5.59, 4.3, 10.93], [0.16, 0.11, 10.88], [2.81, 2.4, 10.73], [2.92, 6.5, 10.73], [2.65, 0.43, 10.7], [3.03, 4.66, 10.81], [1.46, 6.78, 12.18], [4.22, 6.78, 12.18], [4.3, 2.64, 12.27], [1.38, 2.64, 12.27], [2.84, 0.07, 13.64], [2.84, 4.21, 13.64], [5.68, 6.49, 13.64], [5.68, 2.36, 13.64], [0.0, 4.54, 13.64], [5.68, 0.53, 13.64], [4.3, 2.64, 15.02], [1.38, 2.64, 15.02], [1.46, 6.78, 15.11], [4.22, 6.78, 15.11], [5.68, 4.21, 16.49], [5.68, 0.07, 16.49], [2.84, 2.35, 16.49], [2.84, 6.51, 16.49], [2.84, 0.39, 16.49], [2.84, 4.67, 16.49], [1.46, 6.78, 17.86], [4.22, 6.78, 17.86], [4.3, 2.64, 17.95], [1.38, 2.64, 17.95], [2.84, 0.07, 19.33], [2.84, 4.21, 19.33], [5.68, 6.49, 19.33], [5.68, 2.36, 19.33], [0.0, 4.54, 19.33], [5.68, 0.53, 19.33], [4.3, 2.64, 20.71], [1.38, 2.64, 20.71], [1.44, 6.76, 20.84], [4.2, 6.83, 20.75], [5.61, 4.2, 22.17], [5.59, 0.07, 22.09], [2.81, 2.39, 22.18], [2.82, 6.48, 22.2], [2.84, 0.42, 22.18], [2.95, 4.67, 22.15], [1.58, 6.65, 23.67], [4.34, 6.81, 23.45], [4.39, 2.59, 23.55], [1.44, 2.69, 23.72], [2.92, 0.28, 24.77], [3.08, 4.2, 25.11], [0.01, 6.51, 25.04], [0.05, 2.39, 25.08], [5.42, 4.53, 25.1], [0.32, 0.53, 25.11], [1.03, 2.72, 26.7], [4.12, 7.16, 26.23], [3.58, 6.74, 44.33], [3.59, 2.33, 44.33], [0.68, 0.4, 43.89], [2.87, 4.54, 43.76], [5.57, 2.37, 43.42], [5.57, 6.71, 43.42], [2.85, 0.4, 43.27], [5.1, 4.54, 43.27], [1.69, 6.01, 42.24], [1.69, 3.08, 42.24], [4.68, 7.13, 41.53], [4.68, 1.94, 41.53], [2.09, 0.4, 40.82], [0.14, 4.54, 40.77], [2.83, 2.46, 40.4], [2.84, 6.62, 40.4], [5.6, 0.4, 39.99], [3.58, 4.54, 40.03], [1.08, 6.04, 39.18], [1.07, 3.04, 39.18], [3.92, 7.19, 38.48], [3.91, 1.9, 38.48], [0.76, 0.4, 37.66], [2.75, 4.54, 37.64], [0.01, 2.47, 37.27], [0.01, 6.61, 37.28], [2.96, 0.4, 36.91], [4.95, 4.54, 36.89], [1.79, 6.04, 36.07], [1.8, 3.04, 36.07], [4.63, 7.19, 35.37], [4.64, 1.9, 35.37], [2.1, 0.4, 34.55], [0.12, 4.54, 34.53], [2.85, 2.47, 34.17], [2.86, 6.61, 34.17], [5.59, 0.4, 33.81], [3.61, 4.54, 33.78], [1.08, 6.04, 32.96], [1.07, 3.04, 32.96], [3.92, 7.19, 32.27], [3.91, 1.9, 32.26], [0.75, 0.4, 31.45], [2.76, 4.55, 31.4], [0.01, 2.48, 31.06], [0.01, 6.61, 31.05], [2.96, 0.38, 30.71], [4.95, 4.55, 30.6], [1.8, 6.07, 29.88], [1.75, 3.07, 29.82], [4.59, 7.23, 29.23], [4.62, 1.93, 29.19], [2.17, 0.41, 28.33], [0.09, 4.51, 28.21], [2.86, 2.48, 28.0], [2.87, 6.6, 27.98], [5.62, 0.4, 27.67], [3.57, 4.54, 27.7], [0.96, 6.39, 26.87], [4.12, 2.18, 26.16]], "relaxed_positions_A": [[1.81, 6.65, 6.91], [4.35, 2.4, 6.87], [2.78, 0.2, 7.87], [3.12, 4.22, 7.59], [0.25, 6.49, 8.04], [5.59, 2.33, 8.13], [5.48, 4.53, 8.0], [0.29, 0.46, 8.1], [4.58, 2.46, 9.63], [1.73, 2.71, 8.98], [1.28, 6.54, 9.68], [4.04, 6.8, 9.24], [5.59, 4.3, 10.93], [0.16, 0.11, 10.88], [2.81, 2.4, 10.73], [2.92, 6.5, 10.73], [2.65, 0.43, 10.7], [3.03, 4.66, 10.81], [1.46, 6.78, 12.18], [4.22, 6.78, 12.18], [4.3, 2.64, 12.27], [1.38, 2.64, 12.27], [2.84, 0.07, 13.64], [2.84, 4.21, 13.64], [5.68, 6.49, 13.64], [5.68, 2.36, 13.64], [0.0, 4.54, 13.64], [5.68, 0.53, 13.64], [4.3, 2.64, 15.02], [1.38, 2.64, 15.02], [1.46, 6.78, 15.11], [4.22, 6.78, 15.11], [5.68, 4.21, 16.49], [5.68, 0.07, 16.49], [2.84, 2.35, 16.49], [2.84, 6.51, 16.49], [2.84, 0.39, 16.49], [2.84, 4.67, 16.49], [1.46, 6.78, 17.86], [4.22, 6.78, 17.86], [4.3, 2.64, 17.95], [1.38, 2.64, 17.95], [2.84, 0.07, 19.33], [2.84, 4.21, 19.33], [5.68, 6.49, 19.33], [5.68, 2.36, 19.33], [0.0, 4.54, 19.33], [5.68, 0.53, 19.33], [4.3, 2.64, 20.71], [1.38, 2.64, 20.71], [1.44, 6.76, 20.83], [4.19, 6.82, 20.74], [5.62, 4.21, 22.18], [5.67, 0.07, 22.1], [2.83, 2.38, 22.17], [2.85, 6.49, 22.2], [2.81, 0.41, 22.16], [2.95, 4.67, 22.16], [1.55, 6.67, 23.64], [4.32, 6.82, 23.45], [4.4, 2.57, 23.54], [1.45, 2.69, 23.73], [2.91, 0.3, 24.77], [3.06, 4.21, 25.1], [0.01, 6.5, 25.03], [0.04, 2.4, 25.07], [5.41, 4.52, 25.06], [0.32, 0.53, 25.11], [1.0, 2.74, 26.71], [4.11, 7.16, 26.23], [3.58, 6.74, 44.34], [3.58, 2.34, 44.34], [0.68, 0.4, 43.9], [2.87, 4.54, 43.76], [5.57, 2.37, 43.42], [5.57, 6.71, 43.43], [2.84, 0.4, 43.28], [5.1, 4.54, 43.27], [1.69, 6.01, 42.25], [1.69, 3.08, 42.24], [4.68, 7.14, 41.53], [4.68, 1.94, 41.53], [2.09, 0.4, 40.83], [0.14, 4.54, 40.78], [2.83, 2.46, 40.4], [2.83, 6.62, 40.41], [5.6, 0.4, 39.99], [3.58, 4.54, 40.04], [1.07, 6.04, 39.18], [1.07, 3.05, 39.18], [3.91, 7.19, 38.49], [3.91, 1.9, 38.48], [0.76, 0.4, 37.66], [2.75, 4.54, 37.64], [0.01, 2.47, 37.28], [0.01, 6.61, 37.28], [2.95, 0.4, 36.92], [4.94, 4.54, 36.9], [1.79, 6.04, 36.08], [1.79, 3.04, 36.08], [4.63, 7.19, 35.38], [4.63, 1.9, 35.37], [2.1, 0.4, 34.56], [0.11, 4.54, 34.53], [2.85, 2.47, 34.17], [2.85, 6.62, 34.17], [5.59, 0.4, 33.81], [3.6, 4.54, 33.79], [1.07, 6.04, 32.97], [1.07, 3.05, 32.97], [3.91, 7.19, 32.27], [3.91, 1.9, 32.27], [0.75, 0.41, 31.43], [2.75, 4.55, 31.41], [0.0, 2.48, 31.07], [0.01, 6.61, 31.07], [2.96, 0.39, 30.7], [4.95, 4.55, 30.61], [1.79, 6.07, 29.88], [1.75, 3.05, 29.83], [4.6, 7.2, 29.22], [4.62, 1.94, 29.18], [2.17, 0.41, 28.31], [0.08, 4.52, 28.25], [2.85, 2.48, 27.98], [2.86, 6.6, 27.97], [5.62, 0.41, 27.65], [3.56, 4.54, 27.69], [0.96, 6.37, 26.86], [4.1, 2.17, 26.14]], "largest_force_eV_per_A": 0.01}, "notes_on_the_results": {"warnings": ["Pb₂ZrTiO₆'s bare levels, and so the dipole, are those of its partly filled plane, and may be far from a real surface's. So may the line-up, where the crystals hardly bond.", "The joined cell has rearranged, moving an atom of O in LaYO₃ by 2.9 Å, and another search could end elsewhere.", "Alone, the slab of Pb₂ZrTiO₆ has rearranged, moving an atom of O by 2.9 Å. Its bare levels are that slab's, and the work is measured against it.", "The method joins the film to the table's slab again only where under 0.5 J/m² of work is left, so this joined cell is the search's own, and may not be the lowest. A lower one would have a higher work, and could have another line-up and dipole.", "The comparison with measurements had each search's own bare slabs and joined cell, so it doesn't test a work that is found this way.", "The comparison with measurements had no search of the whole zone, and took every spin–orbit shift from r²SCAN, so it doesn't test how the edges of Pb₂ZrTiO₆ and LaYO₃ are found here."]}, "run_times": ["structure search with the learned potential PET-MAD and D3 (130 atoms): 498 s on 16 vCPUs (AMD EPYC).", "r²SCAN+rVV10 potentials and edges of a bulk crystal in our DFT code, 2 runs (10 to 20 atoms): 7 to 8 s each on 16 vCPUs (AMD EPYC).", "HSE06 band edges of a bulk crystal in our DFT code (10 atoms): 39 s on 16 vCPUs (Intel Xeon).", "HSE06 band edges of a bulk crystal in our DFT code (20 atoms): 29 s on 60 vCPUs (AMD EPYC).", "r²SCAN+rVV10 relaxation of a slab in our DFT code, 3 runs (60 to 130 atoms): 35 to 797 s each on 16 vCPUs (AMD EPYC, Intel Xeon).", "r²SCAN+rVV10 single point of a slab in our DFT code, 3 runs (60 to 130 atoms): 36 to 116 s each on 16 vCPUs (AMD EPYC).", "r²SCAN+rVV10 single point of the table's slab in our DFT code (70 atoms): 52 s on 16 vCPUs (AMD EPYC).", "HSE06 band edges of Pb₂ZrTiO₆, at listed points and over the zone, in our DFT code (10 atoms): 21 s on 16 vCPUs (AMD EPYC).", "HSE06 band edges of Pb₂ZrTiO₆ over the zone, without and with spin–orbit coupling, each started from r²SCAN, in our DFT code (10 atoms): 351 s on 16 vCPUs (Intel Xeon).", "HSE06 band edges of LaYO₃, at listed points and over the zone, in our DFT code (20 atoms): 23 s on 16 vCPUs (AMD EPYC)."]}